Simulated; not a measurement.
{"material": "amorphous Si₈₃Y₁₁Al₆ oxide", "family": "silicate, aluminate and oxynitride glasses", "design": {"Al": 6, "Mg": 0, "Sr": 0, "La": 0, "Y": 11, "Sc": 0, "Ta": 0, "Ti": 0, "nitrogen": 0}, "nominal_atomic_percent": {"Si": 28.47, "Y": 3.77, "Al": 2.06, "O": 65.69}, "method": "One small cell of this glass, which a learned potential quenched from the melt. r²SCAN in the DFT code relaxed the atoms without spin, in a cell whose volume the potential had set, and HSE06 was run on the result. A gap lies between a cell's highest filled and lowest empty levels at Γ, so tail and defect states count. The formation energy is from the elements' crystals and O₂ and N₂ molecules, with no correction. The quench is many orders of magnitude faster than any real melt's, and the glass has no hydrogen or pores, so a deposited film may be denser or lighter. This composition may crystallise or unmix when it is really melted.", "check_against_measurements": "None of these values has been checked against measurements.", "atoms_in_the_cell": {"Al": 1, "O": 52, "Si": 23, "Y": 3}, "shows_crystalline_order": false, "formation_energy_ev_per_atom": -3.022, "r2scan_gap_ev": 5.19, "hse06_gap_ev": 6.276, "relaxation": {"converged": true, "steps": 6, "energy_change_ev": -0.076, "largest_force_left_ev_per_angstrom": 0.053}, "structure_from_the_learned_potential": {"cubic_cell_side_angstrom": 10.572, "positions_angstrom": {"Al": [[9.234, 1.553, 10.225]], "O": [[4.222, 1.232, 1.002], [9.928, 7.766, 8.448], [4.154, 0.914, 4.129], [0.63, 5.519, 3.877], [10.414, 9.203, 0.031], [0.109, 2.472, 0.128], [5.161, 2.616, 9.564], [5.81, 6.873, 7.829], [4.681, 4.874, 6.798], [2.593, 5.839, 5.566], [4.708, 5.814, 4.045], [0.852, 3.27, 5.101], [0.955, 7.435, 1.908], [8.075, 7.502, 6.544], [3.307, 9.743, 6.64], [7.686, 2.506, 10.415], [2.611, 9.565, 2.598], [0.087, 6.965, 6.061], [9.326, 0.702, 8.708], [8.323, 8.404, 1.578], [2.81, 1.9, 6.262], [1.162, 3.243, 2.455], [1.544, 9.383, 8.596], [4.951, 4.613, 1.507], [5.559, 1.743, 6.136], [7.284, 2.494, 7.884], [7.218, 2.076, 3.14], [1.371, 7.16, 9.901], [0.497, 5.099, 0.714], [2.943, 6.052, 1.074], [7.576, 3.329, 5.408], [0.248, 1.324, 6.71], [1.682, 7.981, 4.306], [4.178, 5.289, 9.453], [6.043, 9.548, 2.294], [8.2, 0.867, 6.218], [6.163, 6.893, 2.157], [9.81, 9.509, 6.597], [4.151, 8.869, 9.009], [5.706, 8.374, 5.575], [3.997, 3.505, 4.71], [1.378, 0.855, 4.29], [8.783, 0.384, 0.978], [10.488, 9.59, 2.628], [6.631, 9.21, 7.992], [6.265, 8.243, 10.519], [2.64, 3.585, 0.341], [5.777, 0.157, 9.903], [6.951, 4.69, 3.226], [3.32, 0.709, 8.979], [6.553, 4.661, 8.913], [9.341, 3.69, 3.448]], "Si": [[5.716, 9.174, 9.327], [1.422, 6.447, 0.754], [7.77, 3.42, 3.785], [4.475, 1.203, 9.974], [3.761, 4.829, 0.391], [6.677, 8.277, 1.541], [0.515, 8.418, 9.364], [1.279, 8.696, 2.851], [7.143, 2.081, 6.35], [4.004, 5.029, 5.311], [1.229, 6.54, 4.994], [5.659, 5.489, 2.731], [0.318, 3.927, 3.745], [4.162, 2.001, 5.356], [6.705, 3.082, 9.243], [1.041, 3.576, 0.808], [5.273, 5.425, 8.236], [9.515, 0.454, 7.13], [9.484, 9.512, 1.322], [6.543, 7.986, 6.876], [9.604, 7.934, 6.865], [3.062, 9.822, 8.212], [1.303, 1.764, 5.596]], "Y": [[6.55, 0.937, 1.572], [2.607, 1.18, 2.561], [3.987, 9.27, 4.692]]}}, "structure_relaxed_by_dft": {"cubic_cell_side_angstrom": 10.572, "positions_angstrom": {"Al": [[9.253, 1.532, 10.202]], "O": [[4.217, 1.272, 0.991], [9.913, 7.792, 8.44], [4.137, 0.913, 4.126], [0.624, 5.505, 3.89], [10.424, 9.206, 0.032], [0.139, 2.444, 0.14], [5.179, 2.596, 9.535], [5.819, 6.874, 7.869], [4.692, 4.882, 6.815], [2.591, 5.846, 5.577], [4.704, 5.832, 4.068], [0.857, 3.27, 5.115], [0.909, 7.427, 1.906], [8.069, 7.504, 6.54], [3.276, 9.737, 6.649], [7.711, 2.498, 10.386], [2.612, 9.522, 2.603], [0.076, 6.96, 6.067], [9.326, 0.668, 8.689], [8.349, 8.38, 1.571], [2.816, 1.892, 6.255], [1.163, 3.236, 2.464], [1.543, 9.379, 8.596], [4.939, 4.646, 1.529], [5.562, 1.726, 6.117], [7.296, 2.473, 7.868], [7.191, 2.119, 3.133], [1.345, 7.152, 9.899], [0.486, 5.089, 0.709], [2.929, 6.086, 1.074], [7.555, 3.343, 5.408], [0.255, 1.32, 6.714], [1.652, 7.965, 4.304], [4.187, 5.306, 9.474], [6.105, 9.59, 2.239], [8.214, 0.878, 6.184], [6.139, 6.936, 2.173], [9.815, 9.508, 6.56], [4.159, 8.863, 9.009], [5.674, 8.328, 5.608], [4.021, 3.514, 4.728], [1.385, 0.87, 4.285], [8.786, 0.371, 0.964], [10.499, 9.606, 2.613], [6.629, 9.213, 7.985], [6.303, 8.231, 10.499], [2.641, 3.617, 0.355], [5.766, 0.144, 9.913], [6.954, 4.73, 3.247], [3.32, 0.708, 8.966], [6.568, 4.642, 8.911], [9.333, 3.686, 3.459]], "Si": [[5.725, 9.169, 9.329], [1.393, 6.443, 0.754], [7.76, 3.443, 3.796], [4.477, 1.196, 9.969], [3.756, 4.862, 0.411], [6.704, 8.293, 1.515], [0.506, 8.416, 9.36], [1.261, 8.679, 2.853], [7.143, 2.079, 6.333], [4.007, 5.036, 5.333], [1.214, 6.526, 5.004], [5.657, 5.521, 2.753], [0.316, 3.914, 3.753], [4.164, 2.001, 5.354], [6.719, 3.061, 9.221], [1.043, 3.575, 0.817], [5.29, 5.419, 8.261], [9.515, 0.45, 7.101], [9.488, 9.501, 1.314], [6.544, 7.98, 6.897], [9.594, 7.94, 6.862], [3.064, 9.809, 8.228], [1.311, 1.764, 5.6]], "Y": [[6.564, 0.983, 1.544], [2.586, 1.125, 2.559], [3.982, 9.253, 4.739]]}}, "run_times": ["a learned potential's quench at 7 K/ps in LAMMPS, 4 melts to a run, 4 runs (400 to 402 atoms): 3,350 to 5,292 s each on 4 vCPUs (AMD EPYC, Intel Xeon).", "a learned potential's quench of 6 small cells in LAMMPS (79 atoms): 256 s on 4 vCPUs (AMD EPYC).", "r²SCAN relaxation, 6 runs (79 to 81 atoms): 33 to 107 s each on 16 vCPUs (AMD EPYC).", "r²SCAN single point, 6 runs (79 to 81 atoms): 7 to 21 s each on 16 vCPUs (AMD EPYC, Intel Xeon).", "HSE06 single point, 6 runs (79 to 81 atoms): 12 to 33 s each on 16 vCPUs (AMD EPYC, Intel Xeon)."]}